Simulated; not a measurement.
{"formula": "SrSb2F12", "space_group": "C2", "property": "lattice thermal conductivity", "of": {"temperature_K": 300}, "method": {"name": "harmonic phonons by finite displacements in r²SCAN+rVV10", "program": "Our DFT code for the forces and phonopy 4.13 for the interpolation, with our own scripts for the force constants and sums", "known_error": "In our tests of r²SCAN, 11 of 136 crystals with a measured structure had an imaginary mode, and in 7 crystals whose lowest mode was at 20i to 73i cm⁻¹, VASP's lay within 9 cm⁻¹ of it."}, "notes": ["Wavevectors q are in the reciprocal axes of the conventional cell. After ≡ comes the shortest equivalent one.", "The values leave out spin–orbit coupling.", "The remaining notes are on the crystal's structure and ground state.", "The gap of a halide in r²SCAN+rVV10 is typically 25 to 35% too narrow, by our tests."], "caution": "The crystal's structure or ground state is in some doubt; see the notes after the results.", "values": {"conductivity_W_per_m_K": null}, "structure": {"cell": {"a": 5.233, "b": 8.953, "c": 9.704, "beta": 100.85}, "sites": [["Sr", "2a", 0, 0, 0], ["Sb", "4c", 0.0968, 0.6645, 0.2809], ["F", "4c", 0.0723, 0.5156, 0.8521], ["F", "4c", 0.1104, 0.8017, 0.8509], ["F", "4c", 0.1663, 0.1791, 0.8513], ["F", "4c", 0.1815, 0.6529, 0.6251], ["F", "4c", 0.2004, 0.0131, 0.625], ["F", "4c", 0.2334, 0.325, 0.6215]], "relaxed_in": "r²SCAN+rVV10", "starting_structure": "a guess, made by putting other elements into another crystal's structure, and relaxing or resizing it with learned potentials"}, "ground_state": {"method": "r²SCAN+rVV10", "program": "our DFT code", "energy_above_hull_meV_per_atom": 33, "magnetic_order": "none"}, "notes_on_the_results": {"notes": ["No conductivity was calculated, since the Boltzmann equation needs every phonon to be real.", "There are imaginary modes at 3 of the 6 wavevectors that were calculated. The lowest calculated mode is 21i cm⁻¹ at q = (1, 0, 1/2) ≡ (0, 1, 1/2). It has 56% of its kinetic energy on F, 26% on Sr and 18% on Sb. F moves furthest. So the crystal would probably distort at 0 K, unless zero-point motion prevents it. Heat can make such a structure stable, which harmonic phonons can't show.", "The remaining notes are on the crystal's structure and ground state.", "The crystal's relaxation began in space group P1 with 15 atoms in the primitive cell, and ended within 0.03 Å of the higher symmetry of space group C2.", "The crystal lies 33 meV per atom above another structure of this formula, one built by analogy with a form of AgSb₂F₁₂, in space group P-1."]}, "run_times": {"this_property": ["Our DFT code, r²SCAN+rVV10 single point (15 atoms, 64 k-points): 13 s on 4 vCPUs (AMD EPYC).", "Our DFT code, r²SCAN+rVV10 single point, 209 runs: from 4 s (15 atoms, 64 k-points) to 50 s (30 atoms, 32 k-points) on 16 vCPUs, summing to 47 min.", "Our DFT code, r²SCAN DFPT permittivity and Born charges with their ground state (15 atoms, 60 k-points, further k-points of its own for the field's response): 13 s on 16 vCPUs (AMD EPYC).", "phonopy, phonon spectrum and thermal properties from given force constants (15 atoms): 5 s on 4 vCPUs (AMD EPYC).", "phonopy, phonon density of states from given force constants (15 atoms): 3 s on 4 vCPUs (AMD EPYC).", "Together these used 13 vCPU-hours."]}}